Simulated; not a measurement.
{"material": "P-3m1 Ag₂F(01-11) on P-3m1 MgBr₂(0001)", "family": "metals on semiconductors and insulators", "design": {"substrate": "MgBr2", "film": "Ag2F", "fit": 1}, "method": "One abrupt interface between two stoichiometric slabs in vacuum, at 0 K, with the film strained to the substrate. Indices are on the axes of each space group's standard setting. Each crystal was relaxed beforehand in r²SCAN+rVV10 in VASP. The learned potential PET-MAD ranked its faces and endings, and with D3 chose the arrangement, and but for magnetic metals and some other magnets set the film's thinning and inner displacements and each slab's far face, which DFT holds as they are. r²SCAN+rVV10 in our DFT code (PAW, 480 eV, dipole correction) relaxed up to 6 Å on each side of the interface, and the same atoms of each slab alone, for up to three pairs of endings. The values are those of the pair with the highest work of separation less the cost of its two cuts, which is the potential's less what the bare slabs gain in DFT. Band edges are those of the unstrained bulk crystals in HSE06, plus any spin–orbit shift from r²SCAN in VASP, lined up by the atoms' potentials in each slab's middle, and followed to the interface along any field there.", "check_against_measurements": {"summary": "The barriers were compared with published measurements on 249 pairs, whatever face was measured and with a pair's two barriers related by its measured gap, and were 0.45 eV off for electrons and 0.53 for holes (root mean square), with the largest misses on wide gaps. Their differences between two substrates under one metal beat predicting none, though for electrons only narrowly without the gaps of over 5 eV, but those between two metals on one substrate didn't: they were 0.44 eV off against 0.38, though 70% of those measured at 0.2 eV or more had the right sign. The works were compared with those of 62 pairs, mostly from liquid drops on ceramics or glass and then raised by 28% (the median by which the solid metals' calculated surface energies exceed their liquids' measured surface tensions), and were 0.76 J/m² too high on average, most of all on nitrides, SiC and diamond, and their differences were worse than predicting none (1.04 against 0.54 J/m²). The dipole is unchecked. Where two metals' barriers were calculated to differ by 0.65 eV or more, the measured difference was typically a third of that, so a ranking of metals is the calculation's, and may not hold in real contacts. The 25 electron barriers that were calculated at 0.6 eV or less, with 1.5 eV or more for holes, were 0.5 eV too low on average. About a fifth of the library was added after this comparison: most of its magnets, ordered alloys and semimetals, every crystal of over 24 atoms, and those with Pr, Nd or a noble gas. Eleven electron barriers with those metals, seven of them Cr's, were then 0.77 eV off, or 0.43 without Cr on BN, which was 2.2 eV too low. Three more were stopped unfinished.", "properties": {"electron barrier": {"bar": "missed, with an error in a change of substrate of 0.63 eV, against a bar of 0.40 and 1.31 for predicting no change", "least_change_taken_as_resolved": "0.65 eV"}, "hole barrier": {"bar": "missed, with an error in a change of substrate of 0.80 eV, against a bar of 0.40 and 1.71 for predicting no change", "least_change_taken_as_resolved": "0.8 eV"}}, "failed": {"a barrier's change between two metals on one substrate": "an error of 0.44 eV, against a bar of 0.40 and 0.38 for predicting no change", "work of separation": "an error in a change of 1.04 J/m², against a bar of 0.45 and 0.54 for predicting no change"}}, "known_limit": "Against measurements of liquid metals on crystals with a gap, this method's works of separation did worse than predicting no change. They are those of ideal, clean faces, and can be many times the measured ones, above all on diamond, SiC and nitrides.", "warnings": ["Nothing tests how far the two crystals would react in time, or whether this interface could be grown. Other faces, endings or oxygen contents can give very different values."], "substrate": {"formula": "MgBr2", "space_group": "P-3m1", "lattice_lengths_A": [3.824, 3.824, 6.25], "face": "(0001)", "cells_in_the_ending": 1, "outer_planes_before_relaxing": "Br, Mg at 1.5 Å, Br at 3.0 Å", "on_the_relaxed_bare_face": "each element's outermost atom lies at a depth of 0.0 Å for Br and 1.5 Å for Mg", "hse06_gap_eV": 5.46, "r2scan_rvv10_gap_without_spin_orbit_coupling_eV": 5.14, "spin_orbit_coupling_included": true, "bare_ionisation_energy_eV": 7.86, "bare_electron_affinity_eV": 2.4}, "film": {"formula": "Ag2F", "space_group": "P-3m1", "lattice_lengths_A": [2.97, 2.97, 5.714], "face": "(01-11)", "cells_in_the_ending": 1, "outer_planes_before_relaxing": "Ag₂F, Ag₂F at 2.4 Å", "on_the_relaxed_bare_face": "each element's outermost atom lies at a depth of 0.0 Å for F and 0.0 Å for Ag", "note": "The lattice lengths are the unstrained crystal's, and the bare levels the strained film's.", "bare_work_function_eV": 4.75}, "fit": "6 cells of Ag₂F(01-11) on 9 of MgBr₂(0001), with [1-213] along [1-100], in 114.0 Å² and 171 atoms; the film is strained by +4.3% and −2.1% in the plane and −1.9% along its normal", "values": {"electron_barrier_eV": 1.62, "hole_barrier_eV": 3.84, "work_of_separation_J_per_m2": 0.35, "shortest_distance_across_A": 3.07, "interface_dipole_eV": 0.73}, "standard_errors": {}, "definitions": {"electron_barrier_eV": "The substrate's conduction edge less the Fermi level.", "hole_barrier_eV": "The Fermi level less the substrate's valence edge.", "work_of_separation_J_per_m2": "The energy to part the interface into two relaxed slabs, with the film still strained.", "shortest_distance_across_A": "The shortest distance between an atom of the substrate and one of the film.", "interface_dipole_eV": "How far joining raises the film's levels against the substrate's, from where a common vacuum level puts them."}, "search": ["the learned potential PET-MAD, with D3's dispersion, relaxed 32 placings, and has a work of separation of 0.43 J/m² for this one", "MgBr₂ ends, before relaxing and in one cell of its face, in Br, Mg at 1.5 Å, Br at 3.0 Å", "Ag₂F ends, before relaxing and in one cell of its face, in Ag₂F, Ag₂F at 2.4 Å"], "other_endings": [], "bonding": "shortest distance across 3.07 Å (F–Br, the film's atom first); contacts within 1.17 times their covalent radii and 0.7 Å of both atoms' shortest: Ag–Br 1.8 per nm² at 3.09 Å", "structure": {"cell_A": [[0.0, 6.623, 0.0], [-17.206, -3.311, 0.0], [0.0, 0.0, 40.96]], "symbols": "Br Mg Br Br Mg Br Br Mg Br Br Mg Br Br Mg Br Br Mg Br Br Mg Br Br Mg Br Br Mg Br Br Mg Br Br Mg Br Br Mg Br Br Mg Br Br Mg Br Br Mg Br Br Mg Br Br Mg Br Br Mg Br Br Mg Br Br Mg Br Br Mg Br Br Mg Br Br Mg Br Br Mg Br Br Mg Br Br Mg Br Br Mg Br Ag F Ag Ag F Ag Ag F Ag Ag F Ag Ag F Ag Ag F Ag Ag F Ag Ag F Ag Ag F Ag Ag F Ag Ag F Ag Ag F Ag Ag F Ag Ag F Ag Ag F Ag Ag F Ag Ag F Ag Ag F Ag Ag F Ag Ag F Ag Ag F Ag Ag F Ag Ag F Ag Ag F Ag Ag F Ag Ag F Ag Ag F Ag Ag F Ag Ag F Ag Ag F Ag", "substrate_atoms": 81, "positions_from_the_learned_potential_A": [[-13.38, 1.1, 6.6], [-15.29, 0.0, 8.1], [-15.29, 2.21, 9.6], [-13.38, 1.1, 12.86], [-15.29, 0.0, 14.36], [-15.29, 2.21, 15.85], [-13.38, 1.12, 19.0], [-15.29, 0.06, 20.47], [-15.28, 2.25, 22.02], [-9.56, 1.1, 6.6], [-11.47, 0.0, 8.1], [-11.47, 2.21, 9.6], [-9.56, 1.1, 12.86], [-11.47, 0.0, 14.36], [-11.47, 2.21, 15.85], [-9.53, 1.09, 19.02], [-11.46, 0.03, 20.46], [-11.46, 2.2, 22.01], [-11.47, -2.21, 6.6], [-13.38, 3.31, 8.1], [-13.38, -1.1, 9.6], [-11.47, -2.21, 12.86], [-13.38, 3.31, 14.36], [-13.38, -1.1, 15.85], [-11.47, -2.2, 19.04], [-13.38, 3.31, 20.49], [-13.38, -1.05, 22.01], [-5.73, 1.1, 6.6], [-7.65, 0.0, 8.1], [-7.64, 2.21, 9.6], [-5.74, 1.1, 12.86], [-7.65, 0.0, 14.36], [-7.65, 2.21, 15.85], [-5.72, 1.08, 19.06], [-7.64, -0.02, 20.5], [-7.66, 2.15, 22.05], [-7.65, 4.42, 6.6], [-9.56, 3.31, 8.1], [-9.56, -1.1, 9.6], [-7.65, 4.42, 12.86], [-9.56, 3.31, 14.36], [-9.56, -1.1, 15.85], [-7.64, 4.38, 19.06], [-9.57, 3.28, 20.51], [-9.56, -1.12, 22.02], [-1.91, 1.1, 6.6], [-3.82, 0.0, 8.1], [-3.82, 2.21, 9.6], [-1.91, 1.1, 12.86], [-3.82, 0.0, 14.36], [-3.82, 2.21, 15.85], [-1.9, 1.13, 19.07], [-3.81, -0.01, 20.52], [-3.82, 2.18, 22.08], [-3.82, 4.42, 6.6], [-5.74, 3.31, 8.1], [-5.73, -1.1, 9.6], [-3.82, 4.42, 12.86], [-5.74, 3.31, 14.36], [-5.74, 5.52, 15.85], [-3.83, 4.39, 19.07], [-5.74, 3.28, 20.55], [-5.73, 5.48, 22.05], [-15.29, -2.21, 6.6], [-17.21, -3.31, 8.1], [-17.2, -1.1, 9.6], [-15.29, -2.21, 12.86], [0.0, 0.0, 14.36], [-0.0, 2.21, 15.85], [-15.29, -2.17, 19.04], [-17.19, -3.29, 20.51], [-17.18, -1.06, 22.05], [-17.2, 1.1, 6.6], [-1.91, 3.31, 8.1], [-1.91, 5.52, 9.6], [-17.21, 1.1, 12.86], [-1.91, 3.31, 14.36], [-1.91, 5.52, 15.85], [-0.02, 4.44, 19.04], [-1.91, 3.34, 20.54], [-1.91, 5.54, 22.06], [-9.53, 2.81, 34.29], [-10.51, 0.59, 34.36], [-8.61, -1.11, 34.17], [-10.73, 1.42, 32.01], [-8.87, -0.22, 31.9], [-9.83, 4.12, 31.84], [-9.06, 0.58, 29.69], [-10.04, -1.68, 29.62], [-8.16, 3.24, 29.54], [-10.28, -0.89, 27.38], [-8.37, 4.04, 27.35], [-9.38, 1.82, 27.22], [-8.63, 4.94, 25.07], [-6.73, 3.34, 24.91], [-10.6, 0.46, 24.95], [-12.39, 2.26, 34.29], [-13.38, 0.03, 34.36], [-11.48, -1.66, 34.17], [-13.6, 0.87, 32.01], [-11.74, -0.78, 31.9], [-12.7, 3.57, 31.84], [-11.93, 0.03, 29.69], [-12.91, -2.23, 29.62], [-11.03, 2.68, 29.54], [-13.15, -1.48, 27.38], [-11.22, 3.45, 27.36], [-12.26, 1.23, 27.22], [-11.5, 4.33, 25.1], [-9.63, 2.72, 24.86], [-13.45, -0.2, 24.94], [-15.26, 1.71, 34.29], [-16.25, -0.52, 34.36], [-14.34, -2.21, 34.17], [-16.47, 0.32, 32.01], [-14.61, -1.33, 31.9], [-15.56, 3.02, 31.84], [-14.8, -0.53, 29.69], [-15.78, -2.78, 29.62], [-13.9, 2.13, 29.54], [-16.02, -2.05, 27.38], [-14.09, 2.88, 27.37], [-15.11, 0.65, 27.23], [-14.4, 3.69, 25.09], [-12.52, 2.12, 24.95], [-16.33, -0.81, 24.93], [-0.92, 4.47, 34.29], [-1.91, 2.24, 34.36], [-0.01, 0.55, 34.17], [-2.13, 3.08, 32.01], [-0.27, 1.43, 31.9], [-1.23, 5.78, 31.84], [-0.46, 2.23, 29.69], [-1.44, -0.02, 29.62], [-16.76, 1.58, 29.54], [-1.7, 0.75, 27.38], [-16.94, 2.32, 27.36], [-0.77, 3.44, 27.22], [-0.06, 6.44, 25.1], [-15.3, 1.37, 24.97], [-2.01, 2.07, 24.95], [-3.79, 3.92, 34.29], [-4.77, 1.69, 34.36], [-2.87, -0.01, 34.17], [-5.0, 2.53, 32.01], [-3.13, 0.88, 31.9], [-4.09, 5.23, 31.84], [-3.33, 1.68, 29.69], [-4.31, -0.58, 29.62], [-2.42, 4.34, 29.54], [-4.56, 0.25, 27.37], [-2.6, 5.13, 27.35], [-3.64, 2.95, 27.22], [-2.93, 6.03, 25.08], [-0.94, 4.23, 24.91], [-4.87, 1.63, 24.95], [-6.66, 3.36, 34.29], [-7.64, 1.14, 34.36], [-5.74, -0.56, 34.17], [-7.87, 1.97, 32.01], [-6.0, 0.33, 31.9], [-6.96, 4.68, 31.84], [-6.2, 1.13, 29.69], [-7.18, -1.13, 29.62], [-5.29, 3.79, 29.54], [-7.42, -0.31, 27.37], [-5.49, 4.61, 27.35], [-6.51, 2.41, 27.22], [-5.79, -1.07, 25.07], [-3.85, 3.88, 24.91], [-7.74, 1.07, 24.94]], "relaxed_positions_A": [[-13.38, 1.1, 6.6], [-15.29, 0.0, 8.1], [-15.29, 2.21, 9.6], [-13.38, 1.1, 12.86], [-15.29, 0.0, 14.36], [-15.29, 2.21, 15.85], [-13.38, 1.12, 19.01], [-15.29, 0.05, 20.51], [-15.28, 2.24, 22.04], [-9.56, 1.1, 6.6], [-11.47, 0.0, 8.1], [-11.47, 2.21, 9.6], [-9.56, 1.1, 12.86], [-11.47, 0.0, 14.36], [-11.47, 2.21, 15.85], [-9.54, 1.09, 19.02], [-11.46, 0.02, 20.5], [-11.47, 2.2, 22.03], [-11.47, -2.21, 6.6], [-13.38, 3.31, 8.1], [-13.38, -1.1, 9.6], [-11.47, -2.21, 12.86], [-13.38, 3.31, 14.36], [-13.38, -1.1, 15.85], [-11.47, -2.2, 19.04], [-13.38, 3.31, 20.53], [-13.38, -1.06, 22.01], [-5.73, 1.1, 6.6], [-7.65, 0.0, 8.1], [-7.64, 2.21, 9.6], [-5.74, 1.1, 12.86], [-7.65, 0.0, 14.36], [-7.65, 2.21, 15.85], [-5.72, 1.09, 19.06], [-7.64, -0.01, 20.54], [-7.66, 2.17, 22.06], [-7.65, 4.42, 6.6], [-9.56, 3.31, 8.1], [-9.56, -1.1, 9.6], [-7.65, 4.42, 12.86], [-9.56, 3.31, 14.36], [-9.56, -1.1, 15.85], [-7.64, 4.39, 19.06], [-9.57, 3.28, 20.55], [-9.57, -1.12, 22.03], [-1.91, 1.1, 6.6], [-3.82, 0.0, 8.1], [-3.82, 2.21, 9.6], [-1.91, 1.1, 12.86], [-3.82, 0.0, 14.36], [-3.82, 2.21, 15.85], [-1.91, 1.12, 19.08], [-3.81, -0.01, 20.58], [-3.83, 2.2, 22.08], [-3.82, 4.42, 6.6], [-5.74, 3.31, 8.1], [-5.73, -1.1, 9.6], [-3.82, 4.42, 12.86], [-5.74, 3.31, 14.36], [-5.74, 5.52, 15.85], [-3.83, 4.41, 19.07], [-5.75, 3.29, 20.57], [-5.74, 5.49, 22.06], [-15.29, -2.21, 6.6], [-17.21, -3.31, 8.1], [-17.2, -1.1, 9.6], [-15.29, -2.21, 12.86], [0.0, 0.0, 14.36], [0.0, 2.21, 15.85], [-15.3, -2.18, 19.05], [-17.2, -3.3, 20.56], [-17.19, -1.06, 22.05], [-17.2, 1.1, 6.6], [-1.91, 3.31, 8.1], [-1.91, 5.52, 9.6], [-17.21, 1.1, 12.86], [-1.91, 3.31, 14.36], [-1.91, 5.52, 15.85], [-0.02, 4.44, 19.05], [-1.92, 3.34, 20.56], [-1.91, 5.53, 22.07], [-9.51, 2.78, 34.32], [-10.49, 0.55, 34.4], [-8.59, -1.14, 34.2], [-10.72, 1.39, 32.05], [-8.85, -0.26, 31.93], [-9.81, 4.09, 31.88], [-9.05, 0.55, 29.73], [-10.03, -1.71, 29.66], [-8.14, 3.2, 29.58], [-10.28, -0.88, 27.41], [-8.38, 4.02, 27.38], [-9.37, 1.81, 27.25], [-8.63, 4.94, 25.13], [-6.75, 3.32, 24.93], [-10.59, 0.44, 25.0], [-12.38, 2.23, 34.32], [-13.36, 0.0, 34.4], [-11.46, -1.69, 34.2], [-13.59, 0.84, 32.05], [-11.72, -0.81, 31.93], [-12.68, 3.54, 31.88], [-11.92, -0.01, 29.73], [-12.9, -2.26, 29.66], [-11.01, 2.65, 29.58], [-13.14, -1.46, 27.42], [-11.23, 3.45, 27.38], [-12.24, 1.23, 27.26], [-11.5, 4.34, 25.14], [-9.65, 2.72, 24.87], [-13.44, -0.19, 25.0], [-15.25, 1.68, 34.32], [-16.23, -0.55, 34.4], [-14.33, -2.25, 34.2], [-16.45, 0.29, 32.05], [-14.59, -1.36, 31.93], [-15.55, 2.99, 31.88], [-14.78, -0.56, 29.73], [-15.76, -2.82, 29.66], [-13.88, 2.1, 29.58], [-16.02, -2.02, 27.42], [-14.09, 2.89, 27.4], [-15.1, 0.65, 27.27], [-14.4, 3.72, 25.14], [-12.54, 2.14, 24.96], [-16.32, -0.79, 24.99], [-0.91, 4.43, 34.32], [-1.89, 2.21, 34.4], [0.01, 0.51, 34.2], [-2.11, 3.05, 32.05], [-0.25, 1.4, 31.93], [-1.21, 5.75, 31.88], [-0.44, 2.2, 29.73], [-1.42, -0.06, 29.66], [-16.75, 1.55, 29.58], [-1.68, 0.77, 27.42], [-16.96, 2.33, 27.39], [-0.76, 3.44, 27.26], [-0.05, 6.47, 25.13], [-15.33, 1.45, 25.0], [-2.0, 2.05, 25.0], [-3.78, 3.88, 34.32], [-4.76, 1.66, 34.4], [-2.86, -0.04, 34.2], [-4.98, 2.49, 32.05], [-3.12, 0.85, 31.93], [-4.08, 5.19, 31.88], [-3.31, 1.65, 29.73], [-4.29, -0.61, 29.66], [-2.41, 4.31, 29.58], [-4.55, 0.25, 27.41], [-2.61, 5.12, 27.38], [-3.63, 2.92, 27.26], [-2.92, 6.02, 25.13], [-0.96, 4.25, 24.92], [-4.86, 1.59, 25.0], [-6.64, 3.33, 34.32], [-7.63, 1.11, 34.4], [-5.72, -0.59, 34.2], [-7.85, 1.94, 32.05], [-5.99, 0.3, 31.93], [-6.94, 4.64, 31.88], [-6.18, 1.1, 29.73], [-7.16, -1.16, 29.66], [-5.28, 3.76, 29.58], [-7.42, -0.3, 27.41], [-5.49, 4.59, 27.39], [-6.5, 2.38, 27.26], [-5.79, -1.1, 25.14], [-3.88, 3.87, 24.92], [-7.73, 1.03, 24.99]], "largest_force_eV_per_A": 0.011}, "run_times": ["structure search with the learned potential PET-MAD and D3 (171 atoms): 158 s on 16 vCPUs (AMD EPYC).", "r²SCAN+rVV10 potentials and edges of a bulk crystal in our DFT code (3 atoms): 4 s on 16 vCPUs (AMD EPYC).", "HSE06 band edges of a bulk crystal in our DFT code (3 atoms): 5 s on 16 vCPUs (AMD EPYC).", "r²SCAN+rVV10 relaxation of a slab in our DFT code, 3 runs (81 to 171 atoms): 43 to 576 s each on 16 vCPUs (AMD EPYC).", "r²SCAN+rVV10 single point of a slab in our DFT code, 3 runs (81 to 171 atoms): 63 to 328 s each on 16 vCPUs (AMD EPYC)."]}